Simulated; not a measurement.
{"material": "Pnnm InS(100) on Pnma Sr₂Ge(001)", "family": "junctions of semiconductors and insulators", "design": {"substrate": "Sr2Ge", "film": "InS", "fit": 1}, "method": "One abrupt interface between two stoichiometric slabs in vacuum, at 0 K, with the film strained to the substrate. Indices are on the axes of each space group's standard setting. Each crystal was relaxed beforehand in r²SCAN+rVV10 in VASP. The learned potential PET-MAD ranked its faces and endings, and with D3 chose the arrangement, and but for magnetic metals and some other magnets set the film's thinning and inner displacements and each slab's far face, which DFT holds as they are. r²SCAN+rVV10 in our DFT code (PAW, 480 eV, dipole correction) relaxed up to 6 Å on each side of the interface, and the same atoms of each slab alone, for up to three pairs of endings. The values are those of the pair with the highest work of separation less the cost of its two cuts, which is the potential's less what the bare slabs gain in DFT. Band edges are those of the unstrained bulk crystals in HSE06, plus any spin–orbit shift from r²SCAN in VASP, lined up by the atoms' potentials in each slab's middle, and followed to the interface along any field there.", "check_against_measurements": {"summary": "The valence offsets were compared with published measurements on 103 pairs, whatever face was measured, and the conduction offsets on 40, many of them derived from measured gaps. They were 0.91 and 0.93 eV off (root mean square). Half of the valence offsets were within 0.38 eV, but 19 missed by over 1 eV, and the worst by 3.9 eV. Sorted afterwards, those with a face that is said to be made neutral by a partly filled plane, or with a warning of a field, did no better than predicting no change, and those with a gap of over 6 eV were about 1.2 eV off. The work and the dipole are unchecked. About a fifth of the library was added after this comparison: most of its magnets, ordered alloys and semimetals, every crystal of over 24 atoms, and those with Pr, Nd or a noble gas.", "properties": {"valence offset": {"bar": "missed, with a mean error in a change of 0.92 eV, against a bar of 0.35 and 1.76 for predicting no change", "least_change_taken_as_resolved": "0.95 eV"}, "conduction offset": {"bar": "missed, with a mean error in a change of 0.70 eV, against a bar of 0.35 and 1.42 for predicting no change", "least_change_taken_as_resolved": "0.95 eV"}}}, "warnings": ["Nothing tests how far the two crystals would react in time, or whether this interface could be grown. Other faces, endings or oxygen contents can give very different values."], "caution": "Some of these results are doubtful; see the notes after them.", "substrate": {"formula": "Sr2Ge", "space_group": "Pnma", "lattice_lengths_A": [8.11, 5.14, 9.569], "face": "(001)", "cells_in_the_ending": 1, "outer_planes_before_relaxing": "Sr, SrGe at 0.8 Å, SrGe at 2.5 Å", "on_the_relaxed_bare_face": "each element's outermost atom lies at a depth of 0.0 Å for Sr and 0.8 Å for Ge", "hse06_gap_eV": 0.78, "r2scan_rvv10_gap_without_spin_orbit_coupling_eV": 0.64, "spin_orbit_coupling_included": true, "bare_ionisation_energy_eV": 2.68, "bare_electron_affinity_eV": 1.89}, "film": {"formula": "InS", "space_group": "Pnnm", "lattice_lengths_A": [4.488, 10.7, 3.954], "face": "(100)", "cells_in_the_ending": 1, "outer_planes_before_relaxing": "S, In at 1.6 Å, S at 2.2 Å, In at 2.7 Å (the cut goes through a plane of S₂, and leaves it partly filled, with S)", "on_the_relaxed_bare_face": "each element's outermost atom lies at a depth of 0.0 Å for S and 1.3 Å for In", "note": "The lattice lengths are the unstrained crystal's, and the bare levels the strained film's.", "hse06_gap_eV": 1.89, "r2scan_rvv10_gap_without_spin_orbit_coupling_eV": 1.48, "spin_orbit_coupling_included": true, "bare_ionisation_energy_eV": 7.36, "bare_electron_affinity_eV": 5.47}, "fit": "2 cells of InS(100) on 2 of Sr₂Ge(001), with [001] along [100], in 83.4 Å² and 140 atoms; the film is strained by +2.5% and −3.9% in the plane and +1.9% along its normal", "values": {"valence_offset_eV": -1.56, "conduction_offset_eV": -0.45, "work_of_separation_J_per_m2": 1.22, "shortest_distance_across_A": 2.36, "interface_dipole_eV": 3.12, "alignment": "staggered (type II), with the lower conduction edge in InS and the higher valence edge in Sr₂Ge"}, "standard_errors": {}, "definitions": {"valence_offset_eV": "The film's valence edge less the substrate's.", "conduction_offset_eV": "The film's conduction edge less the substrate's.", "work_of_separation_J_per_m2": "The energy to part the interface into two relaxed slabs, with the film still strained.", "shortest_distance_across_A": "The shortest distance between an atom of the substrate and one of the film.", "interface_dipole_eV": "How far joining raises the film's levels against the substrate's, from where a common vacuum level puts them."}, "search": ["the learned potential PET-MAD, with D3's dispersion, relaxed 32 placings, and has a work of separation of 1.29 J/m² for this one", "Sr₂Ge ends, before relaxing and in one cell of its face, in Sr, SrGe at 0.8 Å, SrGe at 2.5 Å", "InS ends, before relaxing and in one cell of its face, in S, In at 1.6 Å, S at 2.2 Å, In at 2.7 Å (the cut goes through a plane of S₂, and leaves it partly filled, with S)"], "other_endings": [], "bonding": "shortest distance across 2.36 Å (S–Ge, the film's atom first); contacts within 1.17 times their covalent radii and 0.7 Å of both atoms' shortest: S–Ge 1.2 per nm² at 2.36 Å, S–Sr 8.4 per nm² at 2.90–3.02 Å, In–Sr 1.2 per nm² at 3.40 Å", "structure": {"cell_A": [[0.0, 8.11, 0.0], [-10.28, 0.0, 0.0], [0.0, 0.0, 64.0]], "symbols": "Sr Ge Sr Sr Ge Sr Sr Ge Sr Sr Ge Sr Sr Ge Sr Sr Ge Sr Sr Ge Sr Sr Ge Sr Sr Ge Sr Sr Ge Sr Sr Ge Sr Sr Ge Sr Sr Ge Sr Sr Ge Sr Sr Ge Sr Sr Ge Sr Sr Ge Sr Sr Ge Sr Sr Ge Sr Sr Ge Sr S In S In In S S In In S S In In S S In In S S In In S S In In S S In In S S In In S S In In S In S S In S In In S S In In S S In In S S In In S S In In S S In In S S In In S S In In S S In In S In S", "substrate_atoms": 60, "positions_from_the_learned_potential_A": [[-1.28, 3.68, 7.76], [-3.86, 2.04, 8.55], [-3.86, 7.03, 8.4], [-1.29, 1.11, 10.16], [-1.29, 6.03, 10.19], [-3.86, 3.96, 11.0], [-3.86, 7.96, 12.44], [-1.29, 2.06, 13.15], [-1.29, 5.29, 13.37], [-3.86, 2.82, 14.87], [-3.86, 6.05, 15.09], [-1.29, 0.15, 15.8], [-1.29, 4.21, 17.23], [-3.86, 2.0, 17.93], [-3.86, 6.88, 18.15], [-1.29, 1.23, 19.66], [-1.29, 6.11, 19.88], [-3.86, 3.9, 20.58], [-3.86, 7.96, 22.01], [-1.29, 2.06, 22.72], [-1.29, 5.29, 22.94], [-3.86, 2.82, 24.44], [-3.86, 6.05, 24.66], [-1.32, 0.07, 25.38], [-1.28, 3.67, 27.11], [-3.88, 1.88, 27.5], [-3.76, 6.78, 27.73], [-2.22, 8.09, 30.92], [-1.3, 5.69, 29.33], [-3.82, 4.16, 30.42], [-6.42, 3.68, 7.76], [-9.0, 2.04, 8.55], [-9.0, 7.03, 8.4], [-6.43, 1.11, 10.16], [-6.43, 6.03, 10.19], [-9.0, 3.96, 11.0], [-9.0, 7.96, 12.44], [-6.43, 2.06, 13.15], [-6.43, 5.29, 13.37], [-9.0, 2.82, 14.87], [-9.0, 6.05, 15.09], [-6.43, 0.15, 15.8], [-6.43, 4.21, 17.23], [-9.0, 2.0, 17.93], [-9.0, 6.88, 18.15], [-6.43, 1.23, 19.66], [-6.43, 6.11, 19.88], [-9.0, 3.9, 20.58], [-9.0, 7.96, 22.01], [-6.43, 2.06, 22.72], [-6.43, 5.29, 22.94], [-9.0, 2.82, 24.44], [-9.0, 6.05, 24.66], [-6.46, 0.07, 25.57], [-6.4, 4.07, 26.73], [-8.85, 2.0, 27.44], [-9.27, 7.05, 27.88], [-6.37, 1.16, 29.34], [-6.59, 6.09, 28.92], [-9.02, 3.95, 30.14], [-1.1, 5.18, 56.24], [-0.84, 7.21, 54.95], [-8.89, 7.2, 53.73], [-3.0, 7.21, 53.05], [-8.78, 5.17, 52.22], [-4.28, 5.18, 52.1], [-0.88, 5.17, 51.34], [-6.4, 5.18, 50.79], [-1.12, 7.2, 49.77], [-5.95, 7.21, 49.27], [-9.03, 7.2, 49.06], [-3.57, 7.2, 48.54], [-8.71, 5.17, 47.5], [-3.89, 5.16, 46.98], [-0.81, 5.18, 46.78], [-6.26, 5.18, 46.25], [-1.12, 7.2, 45.22], [-5.95, 7.21, 44.7], [-9.03, 7.2, 44.49], [-3.57, 7.2, 43.97], [-8.71, 5.17, 42.93], [-3.89, 5.16, 42.41], [-0.81, 5.18, 42.21], [-6.26, 5.18, 41.68], [-1.12, 7.2, 40.65], [-5.95, 7.21, 40.12], [-9.03, 7.2, 39.92], [-3.57, 7.2, 39.4], [-8.71, 5.17, 38.36], [-3.9, 5.16, 37.81], [-0.79, 5.17, 37.61], [-6.28, 5.19, 37.05], [-1.15, 7.22, 36.14], [-5.98, 7.23, 35.53], [-9.32, 7.25, 34.9], [-3.57, 7.26, 34.85], [-9.48, 5.29, 33.19], [-3.7, 5.22, 33.27], [-6.42, 5.65, 32.69], [-5.12, 6.89, 30.56], [-1.1, 1.13, 56.24], [-0.84, 3.15, 54.95], [-8.89, 3.15, 53.73], [-3.0, 3.15, 53.05], [-8.78, 1.12, 52.22], [-4.28, 1.12, 52.1], [-0.88, 1.12, 51.34], [-6.4, 1.13, 50.79], [-1.12, 3.14, 49.77], [-5.95, 3.15, 49.27], [-9.03, 3.14, 49.06], [-3.57, 3.14, 48.54], [-8.71, 1.12, 47.5], [-3.89, 1.11, 46.98], [-0.81, 1.12, 46.78], [-6.26, 1.12, 46.25], [-1.12, 3.15, 45.22], [-5.95, 3.15, 44.7], [-9.03, 3.14, 44.49], [-3.57, 3.14, 43.97], [-8.71, 1.12, 42.93], [-3.89, 1.11, 42.41], [-0.81, 1.12, 42.21], [-6.26, 1.12, 41.68], [-1.12, 3.15, 40.65], [-5.95, 3.15, 40.12], [-9.03, 3.14, 39.92], [-3.57, 3.14, 39.4], [-8.71, 1.12, 38.36], [-3.89, 1.12, 37.83], [-0.79, 1.14, 37.64], [-6.26, 1.13, 37.11], [-1.06, 3.14, 36.08], [-5.95, 3.12, 35.47], [-9.24, 3.13, 34.83], [-3.51, 3.21, 34.82], [-9.52, 1.09, 33.1], [-3.77, 1.16, 33.2], [-6.53, 1.39, 33.24], [-6.42, 3.22, 31.38]], "relaxed_positions_A": [[-1.28, 3.68, 7.76], [-3.86, 2.04, 8.55], [-3.86, 7.03, 8.4], [-1.29, 1.11, 10.16], [-1.29, 6.03, 10.19], [-3.86, 3.96, 11.0], [-3.86, 7.96, 12.44], [-1.29, 2.06, 13.15], [-1.29, 5.29, 13.37], [-3.86, 2.82, 14.87], [-3.86, 6.05, 15.09], [-1.29, 0.15, 15.8], [-1.29, 4.21, 17.23], [-3.86, 2.0, 17.93], [-3.86, 6.88, 18.15], [-1.29, 1.23, 19.66], [-1.29, 6.11, 19.88], [-3.86, 3.9, 20.58], [-3.86, 7.96, 22.01], [-1.29, 2.06, 22.72], [-1.29, 5.29, 22.94], [-3.86, 2.82, 24.44], [-3.86, 6.05, 24.66], [-1.33, 0.08, 25.34], [-1.25, 3.73, 27.05], [-3.84, 1.92, 27.55], [-3.75, 6.82, 27.74], [-2.21, 8.16, 30.92], [-1.28, 5.7, 29.34], [-3.8, 4.15, 30.45], [-6.42, 3.68, 7.76], [-9.0, 2.04, 8.55], [-9.0, 7.03, 8.4], [-6.43, 1.11, 10.16], [-6.43, 6.03, 10.19], [-9.0, 3.96, 11.0], [-9.0, 7.96, 12.44], [-6.43, 2.06, 13.15], [-6.43, 5.29, 13.37], [-9.0, 2.82, 14.87], [-9.0, 6.05, 15.09], [-6.43, 0.15, 15.8], [-6.43, 4.21, 17.23], [-9.0, 2.0, 17.93], [-9.0, 6.88, 18.15], [-6.43, 1.23, 19.66], [-6.43, 6.11, 19.88], [-9.0, 3.9, 20.58], [-9.0, 7.96, 22.01], [-6.43, 2.06, 22.72], [-6.43, 5.29, 22.94], [-9.0, 2.82, 24.44], [-9.0, 6.05, 24.66], [-6.48, 0.07, 25.54], [-6.38, 4.08, 26.68], [-8.8, 2.03, 27.44], [-9.28, 7.09, 27.87], [-6.36, 1.16, 29.38], [-6.59, 6.09, 28.92], [-9.04, 3.94, 30.18], [-1.12, 5.18, 56.25], [-0.86, 7.2, 54.95], [-8.9, 7.2, 53.73], [-3.02, 7.2, 53.05], [-8.79, 5.17, 52.22], [-4.29, 5.17, 52.11], [-0.9, 5.17, 51.34], [-6.42, 5.18, 50.79], [-1.13, 7.19, 49.78], [-5.96, 7.21, 49.27], [-9.05, 7.19, 49.06], [-3.59, 7.19, 48.54], [-8.73, 5.17, 47.5], [-3.9, 5.16, 46.99], [-0.82, 5.18, 46.78], [-6.28, 5.17, 46.26], [-1.14, 7.2, 45.22], [-5.96, 7.21, 44.7], [-9.05, 7.19, 44.49], [-3.59, 7.19, 43.97], [-8.73, 5.17, 42.93], [-3.9, 5.16, 42.41], [-0.82, 5.18, 42.21], [-6.28, 5.17, 41.68], [-1.14, 7.2, 40.65], [-5.96, 7.21, 40.13], [-9.05, 7.19, 39.92], [-3.59, 7.19, 39.4], [-8.73, 5.17, 38.36], [-3.95, 5.15, 37.83], [-0.81, 5.17, 37.64], [-6.31, 5.16, 37.02], [-1.14, 7.23, 36.15], [-5.97, 7.22, 35.54], [-9.27, 7.27, 34.98], [-3.55, 7.24, 34.84], [-9.53, 5.31, 33.25], [-3.73, 5.23, 33.28], [-6.48, 5.74, 32.6], [-5.05, 6.89, 30.52], [-1.12, 1.12, 56.25], [-0.86, 3.15, 54.95], [-8.9, 3.14, 53.73], [-3.02, 3.15, 53.05], [-8.79, 1.12, 52.22], [-4.29, 1.12, 52.11], [-0.9, 1.11, 51.34], [-6.42, 1.12, 50.79], [-1.13, 3.14, 49.78], [-5.96, 3.15, 49.27], [-9.05, 3.14, 49.06], [-3.59, 3.14, 48.54], [-8.73, 1.11, 47.5], [-3.9, 1.11, 46.99], [-0.82, 1.12, 46.78], [-6.28, 1.12, 46.26], [-1.14, 3.15, 45.22], [-5.96, 3.15, 44.7], [-9.05, 3.14, 44.49], [-3.59, 3.14, 43.97], [-8.73, 1.11, 42.93], [-3.9, 1.11, 42.41], [-0.82, 1.12, 42.21], [-6.28, 1.12, 41.68], [-1.14, 3.15, 40.65], [-5.96, 3.15, 40.13], [-9.05, 3.14, 39.92], [-3.59, 3.14, 39.4], [-8.73, 1.11, 38.36], [-3.93, 1.12, 37.86], [-0.82, 1.14, 37.68], [-6.29, 1.12, 37.09], [-1.06, 3.14, 36.09], [-5.93, 3.1, 35.47], [-9.19, 3.15, 34.91], [-3.49, 3.2, 34.8], [-9.57, 1.11, 33.17], [-3.82, 1.16, 33.22], [-6.56, 1.38, 33.21], [-6.42, 3.24, 31.39]], "largest_force_eV_per_A": 0.033}, "notes_on_the_results": {"warnings": ["InS's bare levels, and so the dipole, are those of its partly filled plane, and may be far from a real surface's. So may the line-up, where the crystals hardly bond.", "The joined cell has rearranged, moving an atom of Sr in Sr₂Ge by 2.3 Å, and another search could end elsewhere.", "The crystals have begun to react or mix, and the values include that. These atoms have lost at least half of their shortest bonds to their own crystal, and are bonded to the other: 1 Sr of Sr₂Ge (from Ge to S) and 1 S of InS (from In to Ge)."]}, "run_times": ["structure search with the learned potential PET-MAD and D3 (140 atoms): 401 s on 16 vCPUs (AMD EPYC).", "r²SCAN+rVV10 potentials and edges of a bulk crystal in our DFT code, 2 runs (8 to 12 atoms): 7 to 10 s each on 16 vCPUs (AMD EPYC, Intel Xeon).", "HSE06 band edges of a bulk crystal in our DFT code, 2 runs (8 to 12 atoms): 8 to 15 s each on 16 vCPUs (AMD EPYC, Intel Xeon).", "r²SCAN+rVV10 relaxation of a slab in our DFT code, 3 runs (60 to 140 atoms): 34 to 513 s each on 16 vCPUs (AMD EPYC, Intel Xeon).", "r²SCAN+rVV10 single point of a slab in our DFT code, 3 runs (60 to 140 atoms): 82 to 547 s each on 16 vCPUs (Intel Xeon)."]}